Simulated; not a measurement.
{"material": "I-42d CuBS₂(101) on I4₁/a BaMoO₄(101)", "family": "junctions of semiconductors and insulators", "design": {"substrate": "BaMoO4", "film": "CuBS2", "fit": 1}, "method": "One abrupt interface between two stoichiometric slabs in vacuum, at 0 K, with the film strained to the substrate. Indices are on the axes of each space group's standard setting. Each crystal was relaxed beforehand in r²SCAN+rVV10 in VASP. The learned potential PET-MAD ranked its faces and endings, and with D3 chose the arrangement, and but for magnetic metals and some other magnets set the film's thinning and inner displacements and each slab's far face, which DFT holds as they are. r²SCAN+rVV10 in our DFT code (PAW, 480 eV, dipole correction) relaxed up to 6 Å on each side of the interface, and the same atoms of each slab alone, for up to three pairs of endings. The values are those of the pair with the highest work of separation less the cost of its two cuts, which is the potential's less what the bare slabs gain in DFT. Band edges are those of the unstrained bulk crystals in HSE06, plus any spin–orbit shift from r²SCAN in VASP, lined up by the atoms' potentials in each slab's middle, and followed to the interface along any field there.", "check_against_measurements": {"summary": "The valence offsets were compared with published measurements on 103 pairs, whatever face was measured, and the conduction offsets on 40, many of them derived from measured gaps. They were 0.91 and 0.93 eV off (root mean square). Half of the valence offsets were within 0.38 eV, but 19 missed by over 1 eV, and the worst by 3.9 eV. Sorted afterwards, those with a face that is said to be made neutral by a partly filled plane, or with a warning of a field, did no better than predicting no change, and those with a gap of over 6 eV were about 1.2 eV off. The work and the dipole are unchecked. About a fifth of the library was added after this comparison: most of its magnets, ordered alloys and semimetals, every crystal of over 24 atoms, and those with Pr, Nd or a noble gas.", "properties": {"valence offset": {"bar": "missed, with a mean error in a change of 0.92 eV, against a bar of 0.35 and 1.76 for predicting no change", "least_change_taken_as_resolved": "0.95 eV"}, "conduction offset": {"bar": "missed, with a mean error in a change of 0.70 eV, against a bar of 0.35 and 1.42 for predicting no change", "least_change_taken_as_resolved": "0.95 eV"}}}, "known_limit": "Our DFT code often warns that a k-mesh, which is shifted off Γ, lacks the crystal's symmetry. For 107 bulk crystals with that warning, the HSE06 gaps were within 0.1 eV of VASP's. Its effect on the slabs is untested.", "warnings": ["Nothing tests how far the two crystals would react in time, or whether this interface could be grown. Other faces, endings or oxygen contents can give very different values."], "caution": "Some of these results are doubtful; see the notes after them.", "substrate": {"formula": "BaMoO4", "space_group": "I4_1/a", "lattice_lengths_A": [5.588, 5.588, 12.626], "face": "(101)", "cells_in_the_ending": 1, "outer_planes_before_relaxing": "BaO, O at 0.5 Å, O at 1.0 Å, MoO at 1.4 Å", "on_the_relaxed_bare_face": "each element's outermost atom lies at a depth of 0.0 Å for O, 0.1 Å for Ba and 1.1 Å for Mo", "hse06_gap_eV": 5.52, "r2scan_rvv10_gap_without_spin_orbit_coupling_eV": 4.45, "spin_orbit_coupling_included": true, "bare_ionisation_energy_eV": 6.6, "bare_electron_affinity_eV": 1.08}, "film": {"formula": "CuBS2", "space_group": "I-42d", "lattice_lengths_A": [4.974, 4.974, 9.012], "face": "(101)", "cells_in_the_ending": 1, "outer_planes_before_relaxing": "Cu, S at 0.5 Å, Cu at 1.1 Å, S at 1.9 Å", "on_the_relaxed_bare_face": "each element's outermost atom lies at a depth of 0.0 Å for S, 0.1 Å for Cu and 1.8 Å for B", "note": "The lattice lengths are the unstrained crystal's, and the bare levels the strained film's.", "hse06_gap_eV": 2.74, "r2scan_rvv10_gap_without_spin_orbit_coupling_eV": 1.91, "spin_orbit_coupling_included": true, "bare_ionisation_energy_eV": 5.53, "bare_electron_affinity_eV": 2.8}, "fit": "3 cells of CuBS₂(101) on 2 of BaMoO₄(101), with [11-1] along [010], in 77.2 Å² and 216 atoms; the film is strained by +4.1% and −3.5% in the plane and +0.1% along its normal", "values": {"valence_offset_eV": 2.83, "conduction_offset_eV": 0.04, "work_of_separation_J_per_m2": 0.88, "shortest_distance_across_A": 1.88, "interface_dipole_eV": 1.75, "alignment": "between types I and II, as the two conduction edges are nearly level"}, "standard_errors": {}, "definitions": {"valence_offset_eV": "The film's valence edge less the substrate's.", "conduction_offset_eV": "The film's conduction edge less the substrate's.", "work_of_separation_J_per_m2": "The energy to part the interface into two relaxed slabs, with the film still strained.", "shortest_distance_across_A": "The shortest distance between an atom of the substrate and one of the film.", "interface_dipole_eV": "How far joining raises the film's levels against the substrate's, from where a common vacuum level puts them."}, "search": ["the learned potential PET-MAD, with D3's dispersion, relaxed 64 placings of 2 pairs of endings, and has a work of separation of 0.92 J/m² for this one", "BaMoO₄ ends, before relaxing and in one cell of its face, in BaO, O at 0.5 Å, O at 1.0 Å, MoO at 1.4 Å", "CuBS₂ ends, before relaxing and in one cell of its face, in Cu, S at 0.5 Å, Cu at 1.1 Å, S at 1.9 Å"], "other_endings": ["in the same DFT with CuBS₂ ending in S, B at 0.3 Å, S at 0.9 Å, B at 1.4 Å, which ranks 0.49 J/m² behind: valence offset +0.66 eV, conduction offset −2.13 eV, dipole +0.47 eV and work of separation 0.29 J/m², with a bare ionisation energy of 6.42 eV for CuBS₂ and B–O nearest across (its joined cell's furthest atom, of B, moved 0.78 Å)"], "bonding": "shortest distance across 1.88 Å (Cu–O, the film's atom first); contacts within 1.17 times their covalent radii and 0.7 Å of both atoms' shortest: Cu–O 3.9 per nm² at 1.88–1.98 Å, S–Ba 6.5 per nm² at 3.15–3.68 Å, Cu–Ba 2.6 per nm² at 3.29–3.33 Å", "structure": {"cell_A": [[5.588, 0.0, 0.0], [0.0, 13.807, 0.0], [0.0, 0.0, 56.0]], "symbols": "Ba O O O Mo O O Mo O O O Ba Ba O O O Mo O O Mo O O O Ba Ba O O O Mo O O Mo O O O Ba Ba O O O Mo O O Mo O O O Ba Ba O O O Mo O O Mo O O O Ba Ba O O O Mo O O Mo O O O Ba Ba O O O Mo O O Mo O O O Ba Ba O O O Mo O O Mo O O O Ba S B S B S Cu S Cu S B S B S Cu S Cu S B S B S Cu S Cu S B S B S Cu S Cu S B S B S Cu S Cu S B S B S Cu S Cu S B S B S Cu S Cu S B S B S Cu S Cu S B S B S Cu S Cu S B S B S Cu S Cu S B S B S Cu S Cu S B S B S Cu S Cu S B S B S Cu S Cu S B S B S Cu S Cu S B S B S Cu S Cu", "substrate_atoms": 96, "positions_from_the_learned_potential_A": [[2.87, 1.94, 7.4], [1.74, 6.78, 7.27], [3.39, 4.45, 7.57], [0.62, 3.23, 8.14], [2.85, 5.93, 8.34], [1.46, 0.1, 8.61], [4.24, 1.82, 9.59], [0.0, 2.98, 9.76], [2.1, 5.57, 9.92], [4.93, 4.43, 10.54], [1.33, 2.36, 10.77], [2.8, 0.08, 11.04], [2.79, 4.14, 12.31], [4.29, 1.88, 12.55], [3.49, 6.72, 12.8], [0.69, 5.65, 13.27], [0.0, 1.25, 13.58], [1.3, 2.44, 13.82], [4.29, 4.08, 14.63], [0.0, 5.27, 14.86], [4.9, 0.87, 15.17], [4.9, 6.7, 15.65], [1.3, 4.64, 15.9], [2.79, 2.38, 16.14], [2.79, 6.4, 17.42], [4.29, 4.14, 17.66], [0.69, 2.08, 17.91], [3.49, 1.01, 18.38], [0.0, 3.51, 18.69], [1.3, 4.7, 18.93], [4.29, 6.34, 19.74], [2.79, 0.62, 19.97], [4.9, 3.13, 20.28], [2.1, 2.06, 20.76], [1.3, 6.9, 21.01], [2.79, 4.64, 21.25], [0.0, 1.74, 22.47], [4.23, 6.33, 22.92], [0.66, 4.34, 23.07], [3.49, 3.21, 23.49], [5.55, 5.73, 23.91], [4.14, 0.07, 24.1], [1.44, 1.77, 24.92], [2.75, 2.96, 25.07], [4.88, 5.32, 25.55], [2.06, 4.46, 25.66], [4.04, 2.34, 26.21], [0.01, 13.75, 26.32], [0.08, 8.84, 7.4], [4.53, 13.68, 7.27], [0.6, 11.35, 7.57], [3.41, 10.13, 8.14], [0.05, 12.84, 8.34], [4.26, 7.01, 8.61], [1.45, 8.73, 9.59], [2.79, 9.88, 9.76], [4.89, 12.48, 9.92], [2.14, 11.34, 10.54], [4.12, 9.27, 10.77], [0.01, 6.99, 11.04], [0.0, 11.04, 12.31], [1.5, 8.78, 12.55], [0.69, 13.62, 12.8], [3.49, 12.55, 13.27], [2.79, 8.15, 13.58], [4.09, 9.34, 13.82], [1.5, 10.98, 14.63], [2.79, 12.17, 14.86], [2.1, 7.77, 15.17], [2.1, 13.6, 15.65], [4.09, 11.54, 15.9], [0.0, 9.28, 16.14], [0.0, 13.3, 17.42], [1.5, 11.04, 17.66], [3.49, 8.98, 17.91], [0.69, 7.91, 18.38], [2.79, 10.41, 18.69], [4.09, 11.6, 18.93], [1.5, 13.24, 19.74], [0.0, 7.53, 19.97], [2.1, 10.03, 20.28], [4.9, 8.96, 20.76], [4.09, 13.8, 21.01], [0.0, 11.55, 21.25], [2.79, 8.67, 22.57], [1.56, 13.38, 22.68], [3.48, 11.26, 23.03], [0.61, 10.11, 23.52], [2.8, 12.73, 23.76], [1.22, 6.95, 24.1], [4.27, 8.56, 24.99], [5.57, 9.77, 25.14], [2.0, 12.38, 25.27], [4.9, 11.21, 25.99], [1.31, 9.18, 26.11], [2.56, 6.98, 26.48], [0.8, 7.95, 48.73], [2.41, 7.64, 47.89], [5.47, 4.46, 48.04], [1.66, 4.2, 47.39], [2.66, 6.04, 47.07], [4.71, 5.75, 46.26], [1.77, 3.21, 45.74], [1.97, 7.12, 45.19], [4.84, 4.44, 44.44], [1.05, 3.93, 44.1], [2.08, 5.53, 43.56], [3.92, 5.36, 43.02], [1.03, 2.54, 42.73], [1.22, 6.84, 41.89], [2.09, 8.88, 41.4], [0.42, 3.58, 40.81], [1.42, 5.51, 40.09], [3.23, 5.01, 39.75], [0.53, 2.01, 39.2], [0.5, 6.43, 38.66], [1.34, 8.22, 38.37], [5.26, 3.31, 37.53], [0.54, 5.35, 37.04], [2.59, 4.65, 36.45], [5.46, 1.98, 35.73], [5.41, 6.08, 35.4], [0.85, 7.68, 34.84], [2.68, 7.5, 34.31], [5.38, 4.69, 34.01], [1.84, 4.38, 33.17], [2.74, 6.43, 32.67], [4.78, 5.72, 32.09], [2.05, 3.04, 31.44], [2.0, 7.12, 30.99], [4.89, 4.14, 30.52], [1.17, 3.97, 30.02], [1.97, 5.72, 29.63], [0.33, 1.18, 29.32], [1.1, 3.01, 28.35], [5.54, 4.19, 26.91], [4.52, 12.55, 48.73], [0.54, 12.24, 47.89], [3.61, 9.06, 48.04], [5.38, 8.8, 47.39], [0.8, 10.64, 47.07], [2.85, 10.35, 46.26], [5.49, 7.81, 45.74], [0.11, 11.72, 45.19], [2.97, 9.04, 44.44], [4.78, 8.53, 44.1], [0.22, 10.14, 43.56], [2.06, 9.96, 43.02], [4.76, 7.14, 42.73], [4.95, 11.44, 41.89], [0.23, 13.48, 41.4], [4.14, 8.18, 40.81], [5.14, 10.11, 40.09], [1.37, 9.61, 39.75], [4.26, 6.61, 39.2], [4.23, 11.03, 38.66], [5.07, 12.82, 38.37], [3.39, 7.91, 37.53], [4.27, 9.96, 37.04], [0.73, 9.25, 36.45], [3.59, 6.58, 35.73], [3.54, 10.68, 35.4], [4.57, 12.29, 34.84], [0.82, 12.11, 34.31], [3.52, 9.29, 34.01], [5.57, 8.99, 33.17], [0.86, 11.02, 32.66], [2.89, 10.23, 32.02], [0.21, 7.64, 31.41], [0.09, 11.71, 31.02], [3.03, 8.69, 30.37], [4.92, 8.43, 29.9], [0.11, 10.3, 29.62], [4.17, 5.69, 29.13], [5.09, 7.51, 28.29], [4.54, 11.0, 27.92], [2.66, 3.35, 48.73], [4.27, 3.03, 47.89], [1.75, 13.66, 48.04], [3.52, 13.41, 47.39], [4.53, 1.43, 47.07], [0.98, 1.15, 46.26], [3.63, 12.41, 45.74], [3.83, 2.51, 45.19], [1.11, 13.64, 44.44], [2.91, 13.13, 44.1], [3.95, 0.93, 43.56], [0.19, 0.75, 43.02], [2.89, 11.74, 42.73], [3.08, 2.23, 41.89], [3.96, 4.28, 41.4], [2.28, 12.78, 40.81], [3.28, 0.91, 40.09], [5.09, 0.4, 39.75], [2.4, 11.21, 39.2], [2.37, 1.83, 38.66], [3.21, 3.61, 38.37], [1.53, 12.51, 37.53], [2.41, 0.75, 37.04], [4.46, 0.05, 36.45], [1.73, 11.19, 35.73], [1.68, 1.48, 35.4], [2.71, 3.08, 34.84], [4.54, 2.9, 34.31], [1.66, 0.09, 34.01], [3.71, 13.59, 33.17], [4.59, 1.81, 32.7], [1.04, 1.09, 32.08], [3.88, 12.22, 31.38], [3.85, 2.56, 31.08], [1.12, 13.31, 30.5], [2.96, 13.11, 29.94], [3.76, 1.17, 29.69], [2.26, 10.37, 29.03], [2.87, 12.39, 28.22], [3.12, 2.29, 27.88]], "relaxed_positions_A": [[2.87, 1.94, 7.4], [1.74, 6.78, 7.27], [3.39, 4.45, 7.57], [0.62, 3.23, 8.14], [2.85, 5.93, 8.34], [1.46, 0.1, 8.61], [4.24, 1.82, 9.59], [0.0, 2.98, 9.76], [2.1, 5.57, 9.92], [4.93, 4.43, 10.54], [1.33, 2.36, 10.77], [2.8, 0.08, 11.04], [2.79, 4.14, 12.31], [4.29, 1.88, 12.55], [3.49, 6.72, 12.8], [0.69, 5.65, 13.27], [0.0, 1.25, 13.58], [1.3, 2.44, 13.82], [4.29, 4.08, 14.63], [0.0, 5.27, 14.86], [4.9, 0.87, 15.17], [4.9, 6.7, 15.65], [1.3, 4.64, 15.9], [2.79, 2.38, 16.14], [2.79, 6.4, 17.42], [4.29, 4.14, 17.66], [0.69, 2.08, 17.91], [3.49, 1.01, 18.38], [0.0, 3.51, 18.69], [1.3, 4.7, 18.93], [4.29, 6.34, 19.74], [2.79, 0.62, 19.97], [4.9, 3.13, 20.28], [2.1, 2.06, 20.76], [1.3, 6.9, 21.01], [2.79, 4.64, 21.25], [-0.0, 1.74, 22.49], [4.22, 6.34, 22.91], [0.64, 4.34, 23.03], [3.47, 3.18, 23.47], [5.54, 5.72, 23.9], [4.14, 0.05, 24.08], [1.42, 1.76, 24.91], [2.74, 2.94, 25.06], [4.87, 5.3, 25.53], [2.05, 4.46, 25.62], [4.02, 2.3, 26.18], [0.01, 13.74, 26.31], [0.08, 8.84, 7.4], [4.53, 13.68, 7.27], [0.6, 11.35, 7.57], [3.41, 10.13, 8.14], [0.05, 12.84, 8.34], [4.26, 7.01, 8.61], [1.45, 8.73, 9.59], [2.79, 9.88, 9.76], [4.89, 12.48, 9.92], [2.14, 11.34, 10.54], [4.12, 9.27, 10.77], [0.01, 6.99, 11.04], [0.0, 11.04, 12.31], [1.5, 8.78, 12.55], [0.69, 13.62, 12.8], [3.49, 12.55, 13.27], [2.79, 8.15, 13.58], [4.09, 9.34, 13.82], [1.5, 10.98, 14.63], [2.79, 12.17, 14.86], [2.1, 7.77, 15.17], [2.1, 13.6, 15.65], [4.09, 11.54, 15.9], [0.0, 9.28, 16.14], [0.0, 13.3, 17.42], [1.5, 11.04, 17.66], [3.49, 8.98, 17.91], [0.69, 7.91, 18.38], [2.79, 10.41, 18.69], [4.09, 11.6, 18.93], [1.5, 13.24, 19.74], [0.0, 7.53, 19.97], [2.1, 10.03, 20.28], [4.9, 8.96, 20.76], [4.09, 13.8, 21.01], [0.0, 11.55, 21.25], [2.79, 8.67, 22.59], [1.56, 13.39, 22.66], [3.46, 11.25, 22.99], [0.59, 10.11, 23.48], [2.8, 12.72, 23.74], [1.22, 6.94, 24.08], [4.29, 8.54, 24.97], [5.58, 9.76, 25.11], [1.99, 12.35, 25.24], [4.91, 11.19, 25.97], [1.34, 9.18, 26.06], [2.56, 6.97, 26.48], [0.81, 7.96, 48.71], [2.42, 7.65, 47.88], [5.49, 4.47, 48.03], [1.67, 4.22, 47.38], [2.68, 6.05, 47.05], [4.72, 5.76, 46.24], [1.79, 3.22, 45.72], [1.99, 7.13, 45.18], [4.85, 4.45, 44.43], [1.07, 3.94, 44.09], [2.1, 5.55, 43.55], [3.93, 5.37, 43.01], [1.05, 2.55, 42.71], [1.24, 6.85, 41.87], [2.11, 8.9, 41.38], [0.43, 3.59, 40.79], [1.43, 5.52, 40.07], [3.25, 5.02, 39.74], [0.55, 2.02, 39.19], [0.52, 6.44, 38.65], [1.36, 8.23, 38.35], [5.27, 3.32, 37.52], [0.56, 5.37, 37.02], [2.61, 4.67, 36.43], [5.47, 2.0, 35.71], [5.42, 6.1, 35.38], [0.86, 7.7, 34.83], [2.7, 7.52, 34.29], [5.4, 4.7, 34.0], [1.86, 4.4, 33.16], [2.75, 6.44, 32.66], [4.8, 5.74, 32.07], [2.05, 3.05, 31.43], [2.01, 7.13, 30.99], [4.89, 4.15, 30.51], [1.18, 3.98, 30.01], [1.98, 5.73, 29.62], [0.37, 1.18, 29.33], [1.11, 3.04, 28.33], [5.56, 4.24, 26.93], [4.54, 12.57, 48.71], [0.56, 12.25, 47.88], [3.62, 9.07, 48.03], [5.4, 8.82, 47.38], [0.82, 10.65, 47.05], [2.86, 10.37, 46.24], [5.51, 7.83, 45.72], [0.12, 11.73, 45.18], [2.99, 9.05, 44.43], [4.79, 8.54, 44.09], [0.24, 10.15, 43.55], [2.07, 9.97, 43.01], [4.77, 7.16, 42.71], [4.96, 11.45, 41.87], [0.25, 13.5, 41.38], [4.16, 8.2, 40.79], [5.16, 10.13, 40.07], [1.38, 9.62, 39.74], [4.28, 6.62, 39.19], [4.25, 11.05, 38.65], [5.09, 12.83, 38.35], [3.41, 7.93, 37.52], [4.29, 9.97, 37.02], [0.75, 9.27, 36.43], [3.61, 6.6, 35.71], [3.56, 10.7, 35.38], [4.59, 12.3, 34.83], [0.83, 12.12, 34.29], [3.53, 9.3, 34.0], [5.59, 9.0, 33.16], [0.88, 11.02, 32.65], [2.92, 10.25, 31.99], [0.22, 7.65, 31.39], [0.1, 11.72, 31.01], [3.05, 8.71, 30.35], [4.94, 8.43, 29.88], [0.11, 10.31, 29.6], [4.2, 5.67, 29.07], [5.1, 7.53, 28.25], [4.51, 10.98, 27.9], [2.68, 3.36, 48.71], [4.28, 3.05, 47.88], [1.76, 13.68, 48.03], [3.54, 13.42, 47.38], [4.54, 1.45, 47.05], [1.0, 1.16, 46.24], [3.65, 12.43, 45.72], [3.85, 2.53, 45.18], [1.13, 13.66, 44.43], [2.93, 13.15, 44.09], [3.96, 0.95, 43.55], [0.21, 0.77, 43.01], [2.91, 11.76, 42.71], [3.1, 2.25, 41.87], [3.97, 4.3, 41.38], [2.3, 12.8, 40.79], [3.3, 0.92, 40.07], [5.11, 0.42, 39.74], [2.41, 11.23, 39.19], [2.38, 1.84, 38.65], [3.22, 3.63, 38.35], [1.55, 12.53, 37.52], [2.42, 0.77, 37.02], [4.47, 0.07, 36.43], [1.75, 11.2, 35.71], [1.7, 1.49, 35.38], [2.73, 3.1, 34.83], [4.56, 2.92, 34.29], [1.67, 0.1, 34.0], [3.72, 13.6, 33.16], [4.61, 1.82, 32.68], [1.05, 1.11, 32.06], [3.9, 12.24, 31.37], [3.86, 2.57, 31.07], [1.14, 13.32, 30.49], [2.98, 13.12, 29.92], [3.78, 1.18, 29.68], [2.28, 10.36, 29.0], [2.89, 12.43, 28.19], [3.12, 2.31, 27.88]], "largest_force_eV_per_A": 0.076}, "notes_on_the_results": {"warnings": ["The joined cell has rearranged, moving an atom of Cu in CuBS₂ by 3.0 Å, and another search could end elsewhere.", "The crystals have begun to react or mix, and the values include that. These atoms have lost at least half of their shortest bonds to their own crystal, and are bonded to the other: 1 Cu of CuBS₂ (from S to O)."]}, "run_times": ["structure search with the learned potential PET-MAD and D3 (216 atoms): 1,090 s on 16 vCPUs (AMD EPYC).", "r²SCAN+rVV10 potentials and edges of a bulk crystal in our DFT code, 2 runs (8 to 12 atoms): 5 to 6 s each on 16 vCPUs (AMD EPYC).", "HSE06 band edges of a bulk crystal in our DFT code, 2 runs (8 to 12 atoms): 9 s each on 16 vCPUs (AMD EPYC).", "r²SCAN+rVV10 relaxation of a slab in our DFT code, 5 runs (96 to 216 atoms): 165 to 2,039 s each on 16 vCPUs (Intel Xeon).", "r²SCAN+rVV10 single point of a slab in our DFT code, 5 runs (96 to 216 atoms): 86 to 782 s each on 16 vCPUs (Intel Xeon)."]}